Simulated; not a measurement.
{"series": "Selective deposition: Hf(MeCp)₂Me(OMe) [methoxo(methyl)bis(methylcyclopentadienyl)hafnium] on a layer of aniline on each surface", "what_changes": "the surface", "about": "These values are gathered from the members' own records, and the series may have further members that aren't given here. A pair of members is compared in the methods that have both. The methods disagree on it if two put it in opposite orders, each by more than any stated margin, and it's otherwise too close to tell if one is within that margin. Signs are counted likewise. A percentage is null where the mean size is within the margin. Agreement between methods doesn't show that they're right.", "quantities": [{"quantity": "the whole precursor's adsorption energy on the full layer, in eV", "methods_and_checks": ["Plane-wave PAW DFT on slabs in the DFT code. Learned potentials proposed the structures, r²SCAN+rVV10 converged them, and any other method is a single point on those. Energies have no zero-point terms. Each member has the fastest of its searched reactions, by transition-state theory at 250 °C and 10 Pa, so the sort can change along the series. A product can fall back until its by-product leaves, or until a further step uses it up, which is assumed to take a second. An H atom that splits off an arriving molecule on a metal is assumed not to return. The layer is one packing in a small periodic cell, on an ideal slab, and a missing molecule repeats in every cell. A real layer has a range of gaps, and boundaries and dirt, and can spread aside to make room. A co-reactant can also change it, as by hydrolysing a silane's remaining ligands. So these numbers don't say whether a real film grows. No barrier in a layer has been checked against a measurement. Forty cases on layers were searched again, from another seed and with twice the effort. In r²SCAN+rVV10, 76 bound states moved by 0.06 eV on average (5% of the binding), and three were lower by 0.2 to 0.9 eV. 126 reactions' tops moved by 0.15 eV (13% of their mean distance from the gas's level): 12 were lower by 0.2 to 1.3 eV, and 14 higher by 0.2 to 1.0. So the fastest rate at 250 °C moved over a hundredfold on 17 of 75 faces. Both searches share their potentials and their rules for sites, and can miss the same path. These are calculated steps on ideal slabs, and no forecast of whether or where a film grows, even where the methods agree. A rule that we built on such steps called 22 of 50 published cases of selective deposition rightly (44%), where always saying “no selectivity” gets 25."], "members": [{"member": "amorphous HfO₂ with 6.7 OH per nm²", "r²SCAN+rVV10": -0.81, "rev-vdW-DF2": -0.69, "optB88-vdW": -1.01, "HSE06-D3(BJ)": -0.86, "ωB97M-V": -0.94}, {"member": "bare Ru(0001)", "r²SCAN+rVV10": -1.11, "rev-vdW-DF2": -0.9, "optB88-vdW": -1.2}]}, {"quantity": "the energy of the fastest reaction's top on the full layer, from the reactants, in eV"}, {"quantity": "the whole precursor's adsorption energy on the layer with one molecule missing, in eV", "methods_and_checks": ["Plane-wave PAW DFT on slabs in the DFT code. Learned potentials proposed the structures, r²SCAN+rVV10 converged them, and any other method is a single point on those. Energies have no zero-point terms. Each member has the fastest of its searched reactions, by transition-state theory at 250 °C and 10 Pa, so the sort can change along the series. A product can fall back until its by-product leaves, or until a further step uses it up, which is assumed to take a second. An H atom that splits off an arriving molecule on a metal is assumed not to return. The layer is one packing in a small periodic cell, on an ideal slab, and a missing molecule repeats in every cell. A real layer has a range of gaps, and boundaries and dirt, and can spread aside to make room. A co-reactant can also change it, as by hydrolysing a silane's remaining ligands. So these numbers don't say whether a real film grows. No barrier in a layer has been checked against a measurement. Forty cases on layers were searched again, from another seed and with twice the effort. In r²SCAN+rVV10, 76 bound states moved by 0.06 eV on average (5% of the binding), and three were lower by 0.2 to 0.9 eV. 126 reactions' tops moved by 0.15 eV (13% of their mean distance from the gas's level): 12 were lower by 0.2 to 1.3 eV, and 14 higher by 0.2 to 1.0. So the fastest rate at 250 °C moved over a hundredfold on 17 of 75 faces. Both searches share their potentials and their rules for sites, and can miss the same path. These are calculated steps on ideal slabs, and no forecast of whether or where a film grows, even where the methods agree. A rule that we built on such steps called 22 of 50 published cases of selective deposition rightly (44%), where always saying “no selectivity” gets 25."], "members": [{"member": "amorphous HfO₂ with 6.7 OH per nm²", "r²SCAN+rVV10": -0.91, "rev-vdW-DF2": -0.73, "optB88-vdW": -1.13, "HSE06-D3(BJ)": -0.99, "ωB97M-V": -1.11}, {"member": "bare Ru(0001)", "r²SCAN+rVV10": -1.75, "rev-vdW-DF2": -1.39, "optB88-vdW": -1.38}]}, {"quantity": "the energy of the fastest reaction's top on the layer with one molecule missing, from the reactants, in eV"}]}